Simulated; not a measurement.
{"formula": "CaRh2Zn3", "space_group": "P6/mmm", "property": "Bader charges", "method": {"name": "r²SCAN, with Bader's analysis of the density", "program": "our DFT code", "known_error": "In our tests on over 100 crystals, our DFT code's and VASP's mean charges of an element differed by 0.01 e in the median, and by about 0.3 e at most, in perchlorates, where our DFT code's match a calculation with all the electrons."}, "notes": ["A Bader charge is not an oxidation state: in a salt it's usually smaller, and in an alloy it also counts how the atoms share the space.", "Our own script averages the atoms' charges, and gives any maximum of the density on a bond between two like atoms of a non-metal or metalloid to those atoms.", "Electrons between the atoms, as in an electride, count as an atom's unless the density has a maximum there."], "caution": "The crystal's structure or ground state is in some doubt; see the notes after the results.", "structure": {"cell": {"a": 9.319, "c": 4.044}, "sites": [["Ca", "1a", 0, 0, 0], ["Ca", "2d", "1/3", "2/3", 0.5], ["Rh", "6l", 0.1862, 0.3724, 0], ["Zn", "3f", 0.5, 0, 0], ["Zn", "6k", 0.2949, 0, 0.5]], "relaxed_in": "r²SCAN", "starting_structure": "a guess, made by putting other elements into another crystal's structure, and relaxing or resizing it with learned potentials"}, "values": {"mean_charges_e": {"Ca": 1.41, "Rh": -0.89, "Zn": 0.12}, "mean_basin_volumes_Å3": {"Ca": 13.7, "Rh": 21.0, "Zn": 15.2}}, "ground_state": {"method": "r²SCAN", "program": "our DFT code", "energy_above_hull_meV_per_atom": 0, "magnetic_order": "none"}, "notes_on_the_results": {"notes": ["The remaining notes are on the crystal's structure and ground state.", "Learned potentials relaxed some other structures of this formula and put them higher, and DFT didn't calculate them, so one may still be lower."]}, "run_times": {"this_property": ["Our DFT code, r²SCAN single point with Bader charges (18 atoms, 324 k-points): 74 s on 4 vCPUs (Intel Xeon)."]}}